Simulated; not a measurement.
{"formula": "Bi2V3S6", "space_group": "P6_3/mcm", "property": "Bader charges", "method": {"name": "r²SCAN, with Bader's analysis of the density", "program": "our DFT code", "known_error": "In our tests on over 100 crystals, our DFT code's and VASP's mean charges of an element differed by 0.01 e in the median, and by about 0.3 e at most, in perchlorates, where our DFT code's match a calculation with all the electrons."}, "notes": ["A Bader charge is not an oxidation state: in a salt it's usually smaller, and in an alloy it also counts how the atoms share the space.", "Our own script averages the atoms' charges, and gives any maximum of the density on a bond between two like atoms of a non-metal or metalloid to those atoms.", "Electrons between the atoms, as in an electride, count as an atom's unless the density has a maximum there.", "The values leave out spin–orbit coupling.", "The remaining notes are on the crystal's structure and ground state.", "Without a U, r²SCAN can turn an insulating sulfide or selenide with moments into a metal, as r²SCAN did GaV₄S₈ in our tests, though most such metals had no gap in HSE06 either.", "r²SCAN can give a metal moments that are too large, or that the real one lacks, and can choose the wrong order."], "caution": "The crystal's structure or ground state is in some doubt; see the notes after the results.", "structure": {"cell": {"a": 5.619, "c": 16.94}, "sites": [["Bi", "4d", "1/3", "2/3", 0], ["V", "6g", 0.3219, 0, 0.25], ["S", "4e", 0, 0, 0.1616], ["S", "8h", "1/3", "2/3", 0.1666]], "relaxed_in": "r²SCAN", "starting_structure": "a guess, made by putting other elements into another crystal's structure, and relaxing or resizing it with learned potentials"}, "values": {"mean_charges_e": {"Bi": 0.52, "V": 1.47, "S": -0.91}, "mean_basin_volumes_Å3": {"Bi": 34.6, "V": 9.2, "S": 22.5}}, "ground_state": {"method": "r²SCAN", "program": "our DFT code", "energy_above_hull_meV_per_atom": 55, "magnetic_order": "antiferromagnetic"}, "notes_on_the_results": {"notes": ["The remaining notes are on the crystal's structure and ground state.", "In its magnetic order, a distortion shifts atoms by up to 0.03 Å, which is averaged out in the structure that is given.", "Spin–orbit coupling takes the ground state's density of states at the Fermi level from 0.11 to 0.09 per eV per atom."]}, "run_times": {"this_property": ["Our DFT code, r²SCAN single point with Bader charges (44 atoms, 150 k-points, spin-polarised): 4.9 min on 16 vCPUs (AMD EPYC)."]}}